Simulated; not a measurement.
{"reaction": "GeCl2 + SiCl3 → GeCl + SiCl4", "what": "Abstraction in the gas: SiCl3 takes Cl from Ge.", "about": "One reaction of two uncharged molecules in the gas. The first is a precursor for atomic layer or chemical vapour deposition, a fragment of one or the product of its earlier exchanges, and the other a co-reactant, etchant, by-product or radical that it may meet. Such reactions run where doses overlap, and are only analogues of those on a surface. The reaction was listed by rule, so the same pair may react faster in another way, and its molecules may never have been made. Each is taken as a monomer, though some, such as BH3 and many of Al's, dimerise. Formulas show which atoms are joined, and no multiple bonds.", "method": {"program": "PySCF 2.15.1, in Gaussian basis sets with density fitting. Elements beyond Kr have scalar-relativistic core potentials, and lighter ones no relativity.", "search": "The learned potential OrbMol-v2 searched each molecule's shapes, conformers and spins. It sought the path from random guesses with the bonds half made, and by drawing the free molecules together, and followed each saddle down on both sides. Isomers of one complex are taken to interconvert freely.", "structures": "The lowest few forms of each molecule and the lowest path's saddles were relaxed in ωB97X-D3(BJ), in def2-TZVP with def2-SVP on C and H. So were that path's intermediates, and the reactants' complex and the deepest one where the potential binds them by over 34 kJ/mol, in one whole spin. That functional also gave the harmonic vibrations (by finite differences), the dipoles, the Mayer bond orders and the Hirshfeld charges, whose free atoms are spherical, spin-restricted Hartree–Fock ones.", "energies": "Single points on those structures in def2-TZVPD, with no counterpoise correction. ωB97M-V is the main method, and each molecule has the spin that is lowest in it. Open shells are unrestricted, and so is a singlet saddle, pair's complex or molecule with a partly filled d shell, where ωB97X-D3(BJ) finds that lower. Those states were tested for stability only in that functional, from which the others start. The d⁰ molecules of Cr, Ru and Os were tested too, unless a doubt says otherwise, but are taken as open shells only where all four functionals prefer that by 8 kJ/mol or more, since exact exchange favours it. Other singlet molecules are restricted and untested. r²SCAN has no exact exchange, and usually puts barriers too low. Spin–orbit coupling is left out, but for the levels of free O, OH and halogen atoms, which are from separate first-order PBE0 runs in our DFT code.", "CCSD(T)": "On restricted Hartree–Fock orbitals with a frozen core, in def2-TZVPP, plus MP2's change on going to def2-QZVPP. It isn't extrapolated to a complete basis. Transition metals' outer s and p shells, and the d shells of Ga to Br and In to I, are correlated in these valence bases with no counterpoise correction, which overbinds their saddles and complexes (by up to 26 kJ/mol, or 39%, in a few tests in MP2).", "thermal_terms": "Ideal gases at 1 bar, of rigid rotors with unscaled harmonic vibrations, each in one conformer. The entropy of modes under about 100 cm⁻¹ is damped by Grimme's formula. All the methods share these terms.", "rates": "Transition-state theory from the free reactants over each saddle, with Eckart's tunnelling. That is in series with their meeting, as hard spheres 5 Å across, and with the products' parting, by detailed balance with such a meeting (or for a single product, with its falling apart at kT/h). They're forward rates, in the limit of high pressure, with any complex in a steady state. An error of 10 kJ/mol changes one eightfold at 300 °C. The shared entropies' error can be tenfold too, and isn't in the spread."}, "known_errors": ["Against measurements on small molecules, ωB97M-V missed three of our five marks. Its reaction enthalpies are off by 7 kJ/mol on average (8%) in 27 cases with no transition metal, which passed, and by 20 (24%) in 14 with one, which missed. Its 16 rates of abstraction are off threefold on average, which passed. Its 12 other rates are off twentyfold, and their changes between like cases by 106%, which missed. The worst are its only two of transition metals: Ti(NMe2)4 with NH3 is ten million times too slow, for no known reason, and Fe(CO)4 with H2, which changes spin, 20,000 times too fast. Its 20 activation energies are off by 7 kJ/mol (42%), which missed. In that order CCSD(T), which lacks that Ti case, is off by 6%, 16%, elevenfold, eightfold and 21%. Four more cases have no calculated rate. Nearly all the rates are of silanes and germanes, and none is of Mo, W, Ru, Rh or Ir, nor of an exchange between centres, a silylation, an addition to an oxo or a transfer of O.", "In 47 random cases with a rate, most of them small, a separate search from other random starts gave one over ten times higher in 1 (2%), by 300,000 times, and over ten times lower in 2.", "DFT refines only the potential's lowest saddle for a stage, unless that fails. "], "molecules": {"GeCl2": {"spin": "singlet", "reacting_bonds": ["Ge–Cl 2.17 Å, order 1.10"], "charges_e": ["Ge +0.37"], "dipole_D": 2.05, "symmetry_number": 2}, "SiCl3": {"spin": "doublet", "dipole_D": 0.59, "symmetry_number": 3}, "GeCl": {"spin": "doublet", "dipole_D": 1.72, "symmetry_number": 1}, "SiCl4": {"spin": "singlet", "reacting_bonds": ["Si–Cl 2.02 Å, order 1.25"], "charges_e": ["Si +0.34"], "dipole_D": 0.01, "symmetry_number": 12}}, "reaction_enthalpy_at_298_K_kJ_mol": {"ωB97M-V": -58.5, "PW6B95-D3(BJ)": -40.2, "PBE0-D3(BJ)": -40.7, "r²SCAN-D4": -34.4, "CCSD(T)": -56.1, "range": "24.1 kJ/mol, 52% of their mean size", "signs": "agree"}, "of_which_zero_point_kJ_mol": 2.8, "reaction_entropy_at_298_K_J_mol_K": -38.0, "ωB97M-V_reaction_free_energy_at_1_bar_kJ_mol": {"100 °C": -44.3, "200 °C": -40.6, "300 °C": -36.8, "400 °C": -33.1}, "paths": [{"whole_spin": "doublet", "tries": 336, "path": "The lowest found. A lower one may exist.", "stages": [{"saddle_between": "the reactants' complex and the products' complex, by descents in DFT", "imaginary_mode_cm-1": "46i", "enthalpy_over_the_free_reactants_at_298_K_kJ_mol": {"ωB97M-V": -30.0, "PW6B95-D3(BJ)": -34.7, "PBE0-D3(BJ)": -39.4, "r²SCAN-D4": -34.8, "CCSD(T)": -25.4, "range": "14.0 kJ/mol, 43% of their mean size", "signs": "agree"}, "of_which_zero_point_kJ_mol": 3.2, "entropy_at_298_K_J_mol_K": -175.5, "parting": ["Ge–Cl 2.46 Å, order 0.52"], "forming": ["Si–Cl 2.28 Å, order 0.75"], "other_bonds_between_the_two": ["Ge–Si 2.59 Å, order 0.55"], "charge_on_the_first_reactants_atoms_e": 0.03, "spin_on_them": 0.64, "structure_Å": "Cl 0.00 0.00 0.00; Ge 0.89 -1.77 0.88; Cl 0.96 -3.06 -1.21; Cl 3.81 -3.65 0.47; Si 2.96 -2.16 -0.62; Cl 3.72 -0.34 -0.02; Cl 3.69 -2.26 -2.53"}], "lowest_complexes_found": [{"what": "the reactants' complex", "enthalpy_over_the_free_reactants_at_298_K_kJ_mol": {"ωB97M-V": -105.7, "PW6B95-D3(BJ)": -99.8, "PBE0-D3(BJ)": -114.5, "r²SCAN-D4": -110.3, "range": "14.7 kJ/mol, 14% of their mean size", "signs": "agree"}, "entropy_at_298_K_J_mol_K": -164.1, "parting": ["Ge–Cl 2.15 Å, order 1.06"], "forming": ["Si–Cl 3.63 Å, order 0.05"], "other_bonds_between_the_two": ["Ge–Si 2.39 Å, order 0.86"], "charge_on_the_first_reactants_atoms_e": -0.03, "spin_on_them": 0.81}]}], "rates": {"°C": [100, 200, 300, 400], "log10_rate_constant_cm3_per_molecule_and_s": {"ωB97M-V": [-11.5, -12.2, -12.7, -13.0], "PW6B95-D3(BJ)": [-10.8, -11.7, -12.3, -12.6], "PBE0-D3(BJ)": [-10.2, -11.2, -11.8, -12.3], "r²SCAN-D4": [-10.8, -11.7, -12.3, -12.6], "CCSD(T)": [-12.1, -12.7, -13.1, -13.4], "range": [1.9, 1.5, 1.3, 1.1]}, "ωB97M-V_log10_chance_per_collision": [-1.9, -2.7, -3.2, -3.6], "ωB97M-V_limited_at_300_°C_by": "a saddle", "ωB97M-V_tunnelling_factor_at_the_highest_saddle": [1.0, 1.0, 1.0, 1.0]}, "doubts": ["Some of these results are doubtful; see the notes after them."], "notes_on_the_results": {"doubts": ["Its highest saddle lies below the free reactants in electronic energy, where transition-state theory overstates the rate. No barrier was sought on the way into the complex before it."]}, "run_times": ["search over shapes, conformers and spins, with the learned potential OrbMol-v2, 4 runs (2 to 5 atoms): 10 to 24 s each on 4 vCPUs (AMD EPYC, Intel Xeon).", "ωB97X-D3(BJ) relaxations and vibrations, and single points in four functionals, in PySCF, 3 runs (2 to 4 atoms): 34 to 217 s each on 4 vCPUs (AMD EPYC, Intel Xeon).", "ωB97X-D3(BJ) relaxations and vibrations, and single points in four functionals, in PySCF (5 atoms): 105 s on 8 vCPUs (AMD EPYC).", "search for a reaction's path, with the learned potential OrbMol-v2, 2 runs (7 atoms): 88 to 182 s each on 16 vCPUs (Intel Xeon).", "ωB97X-D3(BJ) saddle search and vibrations, and single points in four functionals, in PySCF (7 atoms): 2,719 s on 8 vCPUs (AMD EPYC).", "ωB97X-D3(BJ) relaxation of a complex, its vibrations, and single points in four functionals, in PySCF (7 atoms): 834 s on 8 vCPUs (AMD EPYC).", "CCSD(T) in a triple-zeta basis, and MP2 in that and a quadruple-zeta one, in PySCF (7 atoms): 4,581 s on 32 vCPUs (AMD EPYC).", "CCSD(T) in a triple-zeta basis, and MP2 in that and a quadruple-zeta one, in PySCF, 2 runs (2 to 3 atoms): 40 to 60 s each on 4 vCPUs (AMD EPYC, Intel Xeon).", "CCSD(T) in a triple-zeta basis, and MP2 in that and a quadruple-zeta one, in PySCF, 2 runs (4 to 5 atoms): 164 to 302 s each on 8 vCPUs (AMD EPYC)."]}